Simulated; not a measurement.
{"film": "amorphous In–Ga–Zn oxide (In:Ga:Zn = 2:3:1)", "defect": "an added O₂ molecule", "series": "O₂ molecules in amorphous In–Ga–Zn oxide (In:Ga:Zn = 2:3:1), from site to site", "method": "Plane-wave PAW DFT in our DFT code, at the one k-point (¼, ¼, ¼) and at the film's own fixed lattice. r²SCAN found the structures, with the middle of a smooth cutoff at 330 eV in the searches and then at 540 eV. HSE06, DD-PBE0 and HISS are single points at those structures, at 510 eV. DD-PBE0 has 1/ε∞ = 0.282 of exact exchange, by the film's calculated ε∞, and HISS is a double range-separated hybrid. An even number of electrons was relaxed without spin, and then tested for a lower magnetic state in r²SCAN, but not in the hybrids. \"HSE06, relaxed\" is no single point, but has each structure converged again in HSE06. At each charge DFT relaxed starting structures about the site. Where a first round of those gave a form of the wanted sort, with an even number of electrons, a learned potential proposed more. The lowest form of that sort was taken, which needn't be the lowest in the cell. Where hops were searched, it then settled, step by step, into any lower minimum that it reaches with its charge kept, either over less than 0.2 eV or, if that minimum is no hop away, by a way no higher than its lowest hop. The film wasn't annealed about it. The two added O stay bonded: as a molecule at 0, a superoxide at −1 and a peroxide at −2. Unlike other even forms, the molecule was relaxed with spin, as a triplet, and has to keep at least 1.4 of its spin of 2 on its own atoms. Two separate added O may lie lower, and so may the charge −4, as two oxide ions. The first starts lay within about 3.5 Å of the chosen O, and were followed wherever they relaxed to. No dispersion correction was added, which would lower a molecule's energy in the film. Its turning and rattling are treated as harmonic vibrations, which is crude in a wide void. A hop moves the defect by over 1.5 Å, or changes which anions are bonded to each other. It keeps its charge all the way, and in r²SCAN has a barrier back of at least 0.15 eV. Ways on which the charge leaves for a band weren't aimed at, and don't count. A hop may only cross the void that it's in, and leaving that can take several times as much, so the lowest doesn't show how mobile it is. It starts beside its cell's widest void, so the barriers to leaving that are probably higher than those between narrower places. Only the triplet's moves to other voids were aimed at, and at most sites only to those in which the molecule has at least 1.6 of its spin. That shuts out narrow voids, and any where it shares its spin with the film's O. A way counts if it keeps 1.4 at every minimum, though it may have less at a saddle. Splitting, or bonding to the film's O as a singlet, may be easier. A hop's barrier is r²SCAN's highest saddle over the start, with no zero-point energy or correction for images. Where it has several, those within 0.1 eV of that one were tested too, and some lower ones, as where its prefactor is large. Its rate adds the waiting time over any of them that lengthens the wait by a quarter or more in some method. An untested one may still be the slowest. A rate is along that one way, and counts no time in any minimum but the start. A hop's end may fall further. A single hop may be undone, so these aren't the activation energies of diffusion. Climbing-image nudged elastic bands (NEBs) ran towards the likeliest neighbouring minima. A saddle was sought at each hump, and any that converged was relaxed down both sides, until saddles, or NEBs with no hump, joined the two ends, or a few rounds had run. The lowest hops found are given, with each sort of end in turn. Rates are from harmonic transition-state theory with quantum modes and no thermal expansion, times Skodje and Truhlar's tunnelling factor for a parabolic barrier. A prefactor is one saddle's rate divided by exp(−barrier/kT), so it includes the zero-point energy, which the barrier leaves out. Every method's rate has r²SCAN's prefactor, in which any other mode within 15 cm⁻¹ of zero counts as 15. The modes are the whole cell's, at the lower cutoff. Structures and charges are r²SCAN's. A way that was still unjoined after a few rounds of NEBs was dropped, unless those put it under every joined hop, in which case more were run. In, Ga and Zn count as bonded to O, F or N within 2.65, 2.35 and 2.5 Å, and to Cl within 0.35 more. Two anions are bonded within 2.1 Å, or 2.3 with Cl. A metal's count of O leaves out an added O₂. Its bond to O is broken or made if it passes that length by 0.15 Å on both sides.", "film's_making": "The film is modelled by 8 cubic, periodic and stoichiometric cells of 174 atoms, with no surface and no hydrogen of their own. A learned potential cooled each from a melt, at 10 K/ps from 1,900 to 700 K, at no pressure. r²SCAN relaxed the cells to zero pressure, though a cube keeps a shear stress of about 1 GPa, and aged them: it put a vacancy (neutral, and +2) or a proton at each O, or a hydride beside each metal atom, relaxed, undid that and relaxed again, and kept any form that was over 0.04 eV lower with no O–O or metal–metal bond. A wider search can still find lower ones. A sputtered or ALD film isn't made so, and its structure may differ.", "known_errors": "At 14 sites of seven such defects in two compositions, r²SCAN's search was repeated with about twice the starts and paths. Two, of F and Cl in an O's place, found lower starts and hadn't ended. Of the others' 14 lowest barriers, eight stayed within 0.05 eV, and six fell, by 3 to 23%, so a lower hop is often missed. Converged again in cells four times as large, in r²SCAN at the lower cutoff, 13 barriers moved by 0.06 eV (root mean square; 4% of their mean), and one of them by about 20%. Another, which moves 26 atoms, didn't converge there. At the same structures, 94 r²SCAN barriers, none of them O₂'s, differed in VASP by 0.05 eV (root mean square; 4% of their mean), and the oxide ion's by 9%. Against the RPA at the same structures, 131 barriers of F, Cl, N₂ and the oxide ion differed by 8% in r²SCAN, 4% in HSE06, 5% in DD-PBE0 and 14% in HISS (root mean squares, over their mean of 1.3 eV). These defects' prefactors weren't tested, and nor was the harmonic approximation.", "lab_check": "We know of no measured barrier or rate that is surely this defect's, so these values are unchecked.", "cell": {"atoms": "In24 Ga36 Zn12 O102", "side_Å": 12.98, "film's_density_g/cm³": 5.81}, "site": "cell 7, site 109, an O that was chosen beside its cell's widest void", "charges": [{"charge": "0", "start": {"it_is": "a triplet O₂ molecule", "bonds": ["O–O at 1.226 Å"], "its_anions": [{"atom": "O", "its_metals_(and_how_many_O_each_has)": "none", "Bader_charge_e": -0.11, "spin": 0.84}, {"atom": "O", "its_metals_(and_how_many_O_each_has)": "Zn at 2.21 Å (5 O)", "Bader_charge_e": -0.09, "spin": 0.86}]}, "other_charges'_lowest_forms,_with_electrons_at_the_conduction_edge": {"−1": {"away_Å": 0.3, "over_this_start,_with_that_move_but_no_barrier_eV": {"r²SCAN": -0.96, "HSE06": -1.25, "DD-PBE0": -1.68, "HISS": -1.71}}, "−2": {"away_Å": 4.3, "over_this_start,_with_that_move_but_no_barrier_eV": {"r²SCAN": -1.34, "HSE06": -1.76, "DD-PBE0": -2.63, "HISS": -2.68}}}, "search": "12 relaxations at neighbouring places, 9 NEBs and 5 saddles, some of which may be the same", "hops": "None with a converged saddle, and its charge and spin kept all the way, was found within about 3.5 eV, which doesn't show that there is none.", "notes": ["In r²SCAN, HSE06, DD-PBE0 and HISS, another charge's lowest form lies under this one, so it may sooner change its charge in a film that has free electrons. Doing so in place may take more."]}], "note_on_the_runs": "A run of rough relaxations has up to four, with the time of all and the steps of the longest.", "run_times": ["rough r²SCAN relaxations of a search, in our DFT code, 3 runs (176 atoms): 1,315 to 1,748 s each on 8 vCPUs (AMD EPYC 9755).", "rough r²SCAN bands, with their saddles and descents, in our DFT code, 9 runs (176 atoms): 408 to 8,623 s each on 8 vCPUs (AMD EPYC 9755, Intel Xeon)."]}